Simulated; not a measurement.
{"formula": "FrBO2", "space_group": "R-3c", "property": "relaxed structure and formation energy", "method": {"name": "r²SCAN", "program": "dft", "known_error": "On oxides and halides in our tests, it missed measured formation enthalpies by 0.07 eV per atom and volumes by 1% on average."}, "notes": ["A learned potential took the relaxation's first steps, and DFT finished it. No distortion of lower symmetry was looked for, except any that an order of spins or orbitals brings, so the crystal may be unstable against one.", "The values with spin–orbit coupling rest on a further run, with no atom moved. All the others leave it out.", "The hull is built from a list of measured and predicted phases of these elements, in the same method. Most of those were relaxed by a learned potential and then loosely by DFT, which in a few left the potential's cell as it was.", "A label such as O1 counts that element's sites, in the structure's order.", "Our list of phases has no other structure of this formula, so none was compared.", "Nearly all the compounds of Fr from which the hull is built are copies of like elements' compounds, so a missing competing phase is likelier than usual.", "Francium has no stable isotope, so this crystal is radioactive.", "The gap in r²SCAN is typically 20 to 30% too narrow, by our tests."], "values": {"formation_energy_eV_per_atom": -2.377, "energy_above_hull_meV_per_atom": 0, "band_gap_eV": 3.93, "gap_is_direct": true, "least_direct_gap_eV": 3.93, "density_g_per_cm3": 5.47, "volume_Å3_per_atom": 20.17, "magnetic_order": "none", "formation_energy_with_spin_orbit_eV_per_atom": -2.379, "band_gap_with_spin_orbit_eV": 3.9, "least_direct_gap_with_spin_orbit_eV": 3.9, "dimensions_of_bonding": 3, "is_polar": false, "nearest_neighbours_Å": {"B–O": 1.32, "Fr–O": 3.07}, "neighbours": {"Fr": "7 O at 3.07 to 3.44 Å", "B": "3 O (1 at 1.32 and 2 at 1.42 Å)", "O1": "1 B at 1.32 Å and 5 Fr (2 at 3.07, 2 at 3.35 and 1 at 3.44 Å)", "O2": "2 B at 1.42 Å (125° apart) and 2 Fr at 3.18 Å"}, "shortest_distances_of_other_pairs_Å": {"Fr–B": 3.48, "Fr–Fr": 3.91}, "lowest_mixture_of_other_formulas": [{"formula": "Fr4B2O5", "space_group": "C2/c", "share_of_atoms": 0.55, "formation_energy_eV_per_atom": -2.085, "structure_is_by_analogy": true}, {"formula": "FrB3O5", "space_group": "P2_12_12_1", "share_of_atoms": 0.45, "formation_energy_eV_per_atom": -2.575, "structure_is_by_analogy": true}], "energy_above_that_mixture_meV_per_atom": -72}, "structure": {"cell": {"a": 13.99, "c": 8.567}, "sites": [["Fr", "18e", 0.4438, 0, 0.25], ["B", "18e", 0.1034, 0, 0.25], ["O", "18e", 0.1977, 0, 0.25], ["O", "18e", 0.9013, 0, 0.25]], "relaxed_in": "r²SCAN", "before_relaxation": {"source": "a guess, made by putting other elements into another crystal's structure, with its cell estimated from like compounds, by learned potentials and a fit to DFT's volumes", "space_group": "R-3c", "cell": {"a": 13.886, "c": 8.517}, "sites": [["Fr", "18e", 0.4411, 0, 0.25], ["B", "18e", 0.1057, 0, 0.25], ["O", "18e", 0.2019, 0, 0.25], ["O", "18e", 0.899, 0, 0.25]]}}, "notes_on_the_results": {"notes": ["Through its 3 O, B shares corners with 2 B (B–O–B 125°). That count leaves out Fr.", "The formation energy is relative to bcc Fr (a calculated form, as the solid has never been made), α-rhombohedral B and O₂ molecules.", "The relaxed crystal is itself among the listed phases, one built by analogy with a form of CsBO₂.", "No moments survive from a start with parallel spins.", "The band gap is direct, at Γ."]}, "run_times": {"relaxation_and_ground_state": ["The learned potential PET-MAD, first guess at the structure, which DFT may not use (24 atoms): 10 s on 4 vCPUs (AMD EPYC).", "r²SCAN single point, 2 runs (24 atoms, 3×3×3 k-mesh): 18 s and 57 s (spin-polarised) on 4 vCPUs (Intel Xeon).", "r²SCAN single point (24 atoms, 5×5×5 k-mesh): 7 s on 16 vCPUs (AMD EPYC).", "r²SCAN relaxation (24 atoms, 3×3×3 k-mesh, 9 steps): 40 s on 16 vCPUs (Intel Xeon).", "r²SCAN single point with band energies (24 atoms, 3×3×3 k-mesh, bands at 37 k-points): 30 s on 16 vCPUs (Intel Xeon).", "r²SCAN single point with band energies (24 atoms, 3×3×3 k-mesh, bands at 3 k-points): 25 s on 4 vCPUs (Intel Xeon).", "r²SCAN+SOC single point with band energies (24 atoms, 3×3×3 k-mesh, bands at 7 k-points): 93 s on 16 vCPUs (Intel Xeon).", "Together these used 53 vCPU-minutes."]}}